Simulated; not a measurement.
{"subject": "a clean grain boundary", "material": "MoSi2 (C11b)", "boundary": "(411) twin boundary", "method": "Plane-wave PAW DFT in our DFT code, at 0 K, without vibrations or spin–orbit coupling. The cell is a periodic bicrystal of 96 atoms, with two equivalent boundaries about 13 Å apart. r²SCAN relaxed its atoms (to 0.01 eV/Å, from a shaken start in place of the program's test for saddles) and its third vector, with the other two held at r²SCAN's bulk lattice. The boundary's energy is the bicrystal's excess over the perfect crystal, on the same k-points in the plane. The work of separation is the energy to part one boundary into two faces in the same repeat, so it has no plastic work and no larger reconstruction. The faces are as the cut leaves them, and may keep part of the boundary. They may also be rough, or rebuild within that repeat as they relax. r²SCAN relaxed the faces on a coarser mesh, and their energy is on the bicrystal's. The values in PBEsol and RPBE are single points on r²SCAN's structures, scaled evenly to each method's own bulk volume. The bicrystal's mesh has 62 k-points, a Gaussian smearing of 0.15 eV is extrapolated to none, and the smooth cutoff's middle is 450 eV in r²SCAN, 450 eV in PBEsol and 450 eV in RPBE. The search for lower electronic states was on for these energies.", "search": "Potentials only proposed the structures. 1,079 trials, many with annealing, varied the grains' slide and the boundary's number of atoms, in repeats of up to 2 coincidence cells, at the crystal's own composition. Most ran on the learned potential NEP89, and the learned potential PET-MAD ranked the best. The first two searches, which were independent, ended on the same energy. r²SCAN relaxed 4 candidates, and this is the lowest that ended soundly, or the simplest within 0.003 J/m² plus 0.7% of it. The cut is the weaker in r²SCAN of the two weakest that the potential found in 367 trials. It tried flat and wavy cuts, and others from annealing which side each atom goes to, on a fitted count of broken bonds.", "lab_check": "Our energies of conducting compounds' boundaries have no lab check, as we found no usable measurement.", "our_tests": "These are of samples from all our crystals. Of 62 boundaries searched again, about three times as long and from other seeds, 4 fell by 3 to 5% in energy and no other by over 1%. In 30, grains 1.7 times as thick changed the energy by 1.3% on average (at most 6.5%), and the excess volume by 0.03 Å (10% of its mean). Relaxing 13 again, with no symmetry and the program's own tolerances and test for saddles, left 12 within 0.5%, while one grain of the other transformed. On six, VASP's r²SCAN was within 3% of our DFT code's in the work of separation, and in the energy within 4%, or 0.003 J/m² for a twin of 0.02.", "doubts": ["Its work of separation is an upper bound, as a larger repeat or a further search may find a weaker cut."], "geometry": {"relation": "The upper grain is the lower one turned by 180° about the boundary's normal.", "disorientation_deg": 30, "lower_grain's_directions": {"x": "[01-1]"}, "r²SCAN_lattice_constants_A": [3.202, 3.202, 7.818], "in_series": ["twins by 180° about the boundary's normal"]}, "boundary_energy_J_m2": {"r²SCAN": 1.96, "PBEsol": 1.998, "RPBE": 1.783}, "work_of_separation_J_m2": {"r²SCAN": 3.26, "PBEsol": 3.58, "RPBE": 2.77}, "agreement": "The methods agree on the sign of the boundary's energy, and span 11% of r²SCAN's value. The methods agree on the sign of the work of separation, and span 25% of r²SCAN's value.", "r²SCAN_plain_faces": {"about": "r²SCAN relaxed the perfect crystal's slab, 14 Å thick or more and in its smallest repeat, at the flat cut on this plane that the potential found weakest. Where the grains' planes differ, it's the mean of their two slabs. The work to those faces is the work of that cleaving less the boundary's energy.", "work_of_cleaving_the_perfect_crystal_J_m2": 5.24, "work_of_separation_to_those_faces_J_m2": 3.28}, "r²SCAN_form": {"about": "A bond joins unlike atoms within 3.28 Å, so any between like atoms go uncounted. An atom is disturbed if its nearest shells, of twelve or more atoms, lie, as a root mean square, over a tenth of the shortest bond from their places in either grain. A hole's radius is the distance from its middle to the nearest nucleus. Counts are for one boundary.", "excess_volume_A3_per_A2": 0.23, "repeat_in_coincidence_cells": 1, "repeat's_area_A2": 51.9, "the_boundary's_plane_is": "no mirror or glide plane", "disturbed_atoms_per_nm2": 46.3, "net_bonds_missing_per_nm2": 11.6, "bonds_cut_in_separation_per_nm2": 28.9, "shortest_distances_A": {"bicrystal": {"Mo–Mo": 2.72, "Mo–Si": 2.45, "Si–Si": 2.25}, "bulk": {"Mo–Mo": 3.2, "Mo–Si": 2.6, "Si–Si": 2.58}}, "roomiest_hole's_radius_A": {"bicrystal": 2.17, "bulk": 1.73}}, "r²SCAN_sites": {"about": "The 12 most disturbed of the boundary's unlike sites, and then the bulk's.", "columns": ["element", "height_over_the_boundary_A", "in_each_repeat", "bonds", "shortest_bond_A", "mean_bond_A", "voronoi_volume_A3"], "rows": [["Si", -0.09, 1, 3, 2.57, 2.63, 13.8], ["Si", 0.98, 1, 5, 2.45, 2.65, 14.6], ["Mo", -0.37, 1, 8, 2.45, 2.55, 13.5], ["Si", 0.5, 1, 5, 2.47, 2.69, 14.9], ["Si", -0.82, 1, 5, 2.5, 2.58, 14.1], ["Mo", 0.73, 1, 8, 2.54, 2.64, 15.0], ["Si", -0.53, 1, 4, 2.46, 2.69, 13.9], ["Si", 1.56, 1, 3, 2.45, 2.5, 12.8], ["Mo", -1.02, 1, 9, 2.5, 2.67, 15.0], ["Si", 1.57, 1, 5, 2.58, 2.71, 14.4], ["Si", -1.89, 1, 4, 2.47, 2.52, 12.6], ["Si", -1.4, 1, 4, 2.49, 2.57, 15.0], ["Mo", "bulk", null, 10, 2.6, 2.61, 13.3], ["Si", "bulk", null, 5, 2.6, 2.61, 13.4]]}, "r²SCAN_other_forms": [{"repeat_in_coincidence_cells": 1, "boundary_energy_J_m2": 2.007, "excess_volume_A3_per_A2": 0.24}, {"repeat_in_coincidence_cells": 2, "boundary_energy_J_m2": 2.032, "excess_volume_A3_per_A2": 0.23}], "r²SCAN_structure": {"about": "The relaxed bicrystal, in Cartesian Å. One boundary lies at z = 12.60, and the other at about 0.", "cell": [[8.448, 0.0, 0.0], [-1.797, 6.138, 0.0], [0.0, 0.0, 25.195]], "atoms": ["Si -0.16 2.02 0.50", "Mo 6.01 3.23 0.73", "Si 3.78 4.75 0.98", "Mo -1.28 6.00 1.51", "Si 1.16 5.07 1.56", "Si 6.46 0.83 1.57", "Si 4.16 1.81 1.99", "Mo 1.71 2.78 2.24", "Si -0.70 3.68 2.51", "Si 5.40 4.67 2.80", "Mo 2.95 5.66 3.11", "Si 2.31 0.50 3.32", "Si -0.09 1.39 3.51", "Mo 5.94 2.37 3.81", "Si 3.53 3.31 4.04", "Si 1.13 4.25 4.32", "Mo -1.28 5.23 4.59", "Si 6.56 0.06 4.85", "Si 4.15 1.00 5.12", "Mo 1.72 1.96 5.35", "Si -0.70 2.91 5.62", "Si 5.37 3.84 5.85", "Mo 2.94 4.82 6.13", "Si 0.51 5.78 6.39", "Si -0.06 0.57 6.64", "Mo 5.96 1.53 6.90", "Si 3.51 2.50 7.15", "Si 1.13 3.44 7.41", "Mo -1.28 4.39 7.68", "Si 4.75 5.37 7.91", "Si 4.13 0.16 8.18", "Mo 1.73 1.13 8.45", "Si 7.78 2.06 8.71", "Si 5.39 2.96 8.89", "Mo 2.92 4.00 9.21", "Si 0.46 4.95 9.51", "Si 6.62 5.92 9.78", "Mo 5.94 0.68 10.01", "Si 3.52 1.71 10.29", "Si 1.15 2.68 10.60", "Si 4.84 4.43 10.71", "Mo 7.16 3.52 10.74", "Si 2.15 5.48 11.20", "Mo 1.70 0.41 11.58", "Si 7.79 1.22 11.78", "Si 5.28 2.32 12.07", "Mo 3.09 3.42 12.23", "Si 4.19 5.76 12.51", "Si 6.81 4.12 13.10", "Mo 0.65 2.91 13.33", "Si 2.87 1.38 13.58", "Mo 7.94 0.14 14.11", "Si 5.50 1.07 14.16", "Si 0.19 5.31 14.16", "Si 2.49 4.33 14.58", "Mo 4.94 3.36 14.84", "Si 7.35 2.46 15.11", "Si 1.25 1.47 15.40", "Mo 3.70 0.48 15.71", "Si 4.34 5.63 15.92", "Si 6.74 4.75 16.10", "Mo 0.72 3.77 16.40", "Si 3.12 2.83 16.64", "Si 5.52 1.89 16.91", "Mo 7.93 0.91 17.19", "Si 0.09 6.08 17.45", "Si 2.50 5.13 17.71", "Mo 4.93 4.18 17.95", "Si 7.35 3.23 18.22", "Si 1.28 2.29 18.44", "Mo 3.71 1.32 18.73", "Si 6.14 0.36 18.99", "Si 6.71 5.57 19.24", "Mo 0.69 4.61 19.50", "Si 3.14 3.64 19.74", "Si 5.52 2.70 20.00", "Mo 7.94 1.75 20.28", "Si 1.90 0.77 20.51", "Si 2.52 5.98 20.78", "Mo 4.92 5.01 21.05", "Si -1.13 4.07 21.31", "Si 1.26 3.18 21.49", "Mo 3.73 2.14 21.81", "Si 6.19 1.19 22.11", "Si 0.04 0.22 22.38", "Mo 0.71 5.46 22.61", "Si 3.13 4.43 22.88", "Si 5.50 3.46 23.19", "Si 1.81 1.70 23.30", "Mo -0.51 2.62 23.33", "Si 4.50 0.66 23.79", "Mo 4.95 5.72 24.18", "Si -1.14 4.92 24.38", "Si 1.37 3.82 24.66", "Mo 3.57 2.72 24.83", "Si 2.46 0.38 25.11"]}, "run_times": ["search for the boundary's low forms, on the learned potential NEP89 (in LAMMPS) and the learned potential PET-MAD, 2 runs: 1,086 to 1,161 s each on 16 vCPUs (AMD EPYC).", "r²SCAN relaxation of the bulk, in our DFT code (3 atoms): 138 s on 16 vCPUs (AMD EPYC).", "r²SCAN relaxation of one form of the boundary, with single points of it and of the perfect crystal, in our DFT code, 3 runs (96 atoms): 232 to 343 s each on 16 vCPUs (AMD EPYC).", "r²SCAN relaxation of one form of the boundary, with single points of it and of the perfect crystal, in our DFT code (192 atoms): 384 s on 32 vCPUs (Intel Xeon).", "r²SCAN single points of the bicrystal and the perfect crystal, in our DFT code, 2 runs (96 atoms): 635 to 649 s each on 16 vCPUs (AMD EPYC, Intel Xeon).", "search for the weakest cut, on the learned potential PET-MAD (96 atoms): 79 s on 16 vCPUs (Intel Xeon).", "r²SCAN relaxation and single point of the cleaved cell, in our DFT code, 2 runs (96 atoms): 770 to 831 s each on 32 vCPUs (AMD EPYC, Intel Xeon).", "search for the weakest cut, by annealing on broken bonds and then on the learned potential PET-MAD (96 atoms): 281 s on 16 vCPUs (AMD EPYC).", "r²SCAN relaxation and single point of the cleaved cell, in our DFT code, 3 runs (57 to 96 atoms): 22 to 53 s each on one H100.", "PBEsol relaxation of the bulk, in our DFT code (3 atoms): 99 s on 16 vCPUs (AMD EPYC).", "PBEsol single points of the bicrystal and the perfect crystal, in our DFT code (96 atoms): 348 s on 16 vCPUs (AMD EPYC).", "PBEsol single point of the cleaved cell, in our DFT code (96 atoms): 20 s on one H100.", "RPBE relaxation of the bulk, in our DFT code (3 atoms): 151 s on 16 vCPUs (AMD EPYC).", "RPBE single points of the bicrystal and the perfect crystal, in our DFT code (96 atoms): 389 s on 16 vCPUs (AMD EPYC).", "RPBE single point of the cleaved cell, in our DFT code (96 atoms): 27 s on one H100.", "r²SCAN single points of the bicrystal and the perfect crystal, in our DFT code (192 atoms): 1,125 s on 32 vCPUs (AMD EPYC).", "search for the perfect crystal's weakest flat cut, on the learned potential PET-MAD (57 atoms): 30 s on 8 vCPUs (AMD EPYC)."]}